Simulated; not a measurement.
{"subject": "Diffusion of Pd along the coincidence interface of Cu(111) with N-terminated TiN(111)", "series": ["Solutes and the host's own atoms diffusing along the coincidence interface of Cu(111) with N-terminated TiN(111), in which the moving element changes", "Diffusion of Pd along interfaces of Cu (fcc), in which the liner or cap changes"], "method": "Plane-wave PAW r²SCAN, at a cutoff of 510 eV, with no spin–orbit coupling, zero-point energy, tunnelling or entropy. The periodic cell has 147 sites and one defect, 8.8 Å from its images. Its size is fixed, as are the atoms at its second interface, 14.0 Å away through the Cu and 8.9 Å on the other side. The perfect crystal's cell has 108 sites, and meshes that are about as dense. A learned potential proposed the defect's forms and the hops between them, some of several atoms at once, from 4.5 Å into the Cu, where heights are negative, to 1.0 Å beyond the interface. The guest wasn't tried on the sites of the TiN or inside that, where it may lie lower. An optimiser of ours then relaxed on r²SCAN's forces the forms that might be lowest, and the forms and saddles of the lowest routes, aiming at 0.03 eV/Å, on 6 k-points and with a Gaussian smearing of 0.25 eV. Those runs had no spin. Hops in which atoms pass from site to site in a ring round the cell were left out. Each relaxed hop was traced from end to end, in steps that move no atom by more than about 1 Å, so a short one may have no points but its ends and its top. No frequencies were calculated. Each energy is a single point on 36 k-points, with a search for lower electronic states, extrapolated from a smearing of 0.15 eV. There the program solves a few k-points and interpolates to the rest, and the search's trials take a coarser mesh. The other methods are such single points on r²SCAN's deciding structures, on 36 k-points, scaled to their own volume of Cu: PBEsol (480 eV, lengths × 0.9964) and RPBE (480 eV, lengths × 1.0269). Lengths, charges and moments are r²SCAN's. A route is a chain of hops that carries Pd on without end, at least partly along the named direction, and its migration barrier is its highest point over that defect's lowest form. A guest and its vacancy or extra atom travel together, within about half the cell's width, so routes on which they part are left out. Each activation energy counts from the lowest state in its own cell, so where the interface binds the mover it can have a higher one than the crystal and still carry more. An activation energy adds the cost of forming that defect from the lowest state of Pd in the same cell, with the host's atoms taken from or given to the perfect crystal.", "known_errors": "In random cases without a gap, a second search, twice as hard and on another potential, changed the easiest direction's value by 0.03 eV on average (2% of the mean value), and by over 0.1 eV in 4 of 32, and the other direction's by 0.02 eV on average (1% of the mean value), and by over 0.1 eV in 3 of 32. In tests, mostly of metals' grain boundaries, a new search in a cell of about twice the area changed the easiest direction's value by 0.15 eV on average (8% of the mean value), and by over 0.1 eV in 7 of 12, and the other direction's by 0.13 eV on average (6% of the mean value), and by over 0.1 eV in 3 of 11. One ordered boundary or interface at 0 K isn't a real one, which is more disordered and has many routes.", "lab_check": "This sort missed its lab check, of activation energies along wires' interfaces. Differences between liners or caps were off by 0.39 eV, or 128% of their measured size. Real liners and caps are often amorphous, and ours are crystals.", "clean_interface": {"method": "r²SCAN", "surface_cells_of_wire_and_partner": [4, 3], "angle_between_their_shortest_lattice_vectors_deg": 30.0, "wire_strain_percent": 0, "partner_principal_strains_percent": [-2.4, -2.4], "wire_thickness_A": 14.0, "partner_thickness_A": 8.9, "wire_atoms_in_a_full_layer": 12, "wire_atoms_added_at_the_interface": 0, "wires_outer_layers": [{"atoms": 12, "spacing_from_the_partners_first_layer_A": 1.69}], "pairs_across_the_interface": {"Cu-N": {"shortest_A": 1.9, "within_2.44_A": {"pairs_per_nm2": 31.6, "mean_A": 2.13}}, "Cu-Ti": {"shortest_A": 2.81, "within_3.5_A": {"pairs_per_nm2": 27.1, "mean_A": 3.06}}}, "work_of_separation_J_m2": 2.07, "work_of_parting_one_layer_within_the_wire_J_m2": 3.47, "found_by": "learned potentials' searches over translations and the number of the wire's atoms, with the lowest forms relaxed in r²SCAN. The orientation and termination were chosen, and the interface was kept sharp."}, "in_the_perfect_crystal": [{"defect": "Pd on a site", "searched": {"PET-MAD": {"starts": 5, "forms": 1}, "r²SCAN": {"forms": 1}}, "forms": [{"form": "A", "Pd": {"neighbours_A": {"Cu": [2.57, 2.57, 2.57, 2.57, 2.57, 2.57, 2.57, 2.57, 2.57, 2.57, 2.57, 2.58]}, "next_atom_beyond_those_A": 3.57, "Voronoi_volume_A3": 12.0, "from_the_nearest_Cu_site_A": 0.0, "Bader_charge_e": -0.41}, "over_the_lowest_form_eV": {"r²SCAN": 0.0}}], "lowest_form_over_the_lowest_state_of_Pd_here_eV": {"r²SCAN": 0.0, "PBEsol": 0.0, "RPBE": 0.0}}, {"defect": "Pd in place of Cu, with one Cu vacancy", "searched": {"PET-MAD": {"starts": 20, "forms": 6, "paths": 8}, "r²SCAN": {"forms": 6, "paths": 2}}, "forms": [{"form": "A", "Pd": {"neighbours_A": {"Cu": [2.53, 2.54, 2.54, 2.54, 2.56, 2.56, 2.59, 2.6, 2.6, 2.6, 2.62]}, "next_atom_beyond_those_A": 3.48, "Voronoi_volume_A3": 13.0, "from_the_nearest_Cu_site_A": 0.08, "Bader_charge_e": -0.4}, "emptiest_Cu_site_before_it_was_emptied": {"neighbours_A": {"Cu": [2.53, 2.53, 2.53, 2.53, 2.53, 2.53, 2.53, 2.53, 2.53, 2.53, 2.53, 2.53]}, "next_atom_beyond_those_A": 3.58, "Voronoi_volume_A3": 11.4}, "nearest_atom_to_that_site_now_A": 2.44, "Pd_to_that_A": 2.44, "over_the_lowest_form_eV": {"r²SCAN": 0.0}}, {"form": "B", "Pd": {"neighbours_A": {"Cu": [2.57, 2.57, 2.57, 2.57, 2.57, 2.57, 2.57, 2.58, 2.58, 2.58, 2.58, 2.58]}, "next_atom_beyond_those_A": 3.57, "Voronoi_volume_A3": 12.1, "from_the_nearest_Cu_site_A": 0.01, "Bader_charge_e": -0.41}, "emptiest_Cu_site_before_it_was_emptied": {"neighbours_A": {"Cu": [2.53, 2.53, 2.53, 2.53, 2.53, 2.53, 2.53, 2.53, 2.53, 2.53, 2.53, 2.53]}, "next_atom_beyond_those_A": 3.58, "Voronoi_volume_A3": 11.4}, "nearest_atom_to_that_site_now_A": 2.48, "Pd_to_that_A": 6.68, "over_the_lowest_form_eV": {"r²SCAN": 0.02}}, {"form": "C", "Pd": {"neighbours_A": {"Cu": [2.56, 2.56, 2.56, 2.56, 2.57, 2.57, 2.57, 2.57, 2.57, 2.57, 2.57, 2.57]}, "next_atom_beyond_those_A": 3.57, "Voronoi_volume_A3": 12.0, "from_the_nearest_Cu_site_A": 0.01, "Bader_charge_e": -0.43}, "emptiest_Cu_site_before_it_was_emptied": {"neighbours_A": {"Cu": [2.53, 2.53, 2.53, 2.53, 2.53, 2.53, 2.53, 2.53, 2.53, 2.53, 2.53, 2.53]}, "next_atom_beyond_those_A": 3.58, "Voronoi_volume_A3": 11.4}, "nearest_atom_to_that_site_now_A": 2.5, "Pd_to_that_A": 3.57, "over_the_lowest_form_eV": {"r²SCAN": 0.04}}], "lowest_form_over_the_lowest_state_of_Pd_here_eV": {"r²SCAN": 1.12, "PBEsol": 1.23, "RPBE": 0.98}, "main_hops": [{"hop": 1, "between_forms": ["A", "A"], "atoms_that_move_A": [["Pd", 2.36]], "Pd_at_the_top": {"neighbours_A": {"Cu": [2.42, 2.42, 2.42, 2.42, 2.74, 2.74, 2.74, 2.74]}, "next_atom_beyond_those_A": 3.29, "Voronoi_volume_A3": 15.0, "Bader_charge_e": -0.29}, "top_over_its_two_ends_eV": {"r²SCAN": [0.95, 0.95]}, "top_over_the_lowest_form_eV": {"r²SCAN": 0.95}}], "lowest_route_in_any_direction": {"hops_in_a_repeat": 5, "repeat_A": 2.53, "highest_hop": 1, "migration_barrier_eV": {"r²SCAN": 0.95, "PBEsol": 0.98, "RPBE": 0.84}}}, {"defect": "Pd as an interstitial, or on a site beside an interstitial Cu atom", "not_calculated": "The learned potential put this defect's forms, and any routes that it found, over 1 eV above another's."}], "at_the_interface": [{"defect": "Pd on a site", "searched": {"PET-MAD": {"starts": 20, "forms": 4}, "r²SCAN": {"forms": 2}}, "forms": [{"form": "A", "Pd": {"height_A": -2.84, "neighbours_A": {"Cu": [2.56, 2.56, 2.57, 2.57, 2.57, 2.57, 2.57, 2.57, 2.57, 2.6, 2.6, 2.6]}, "next_atom_beyond_those_A": 3.47, "Voronoi_volume_A3": 12.1, "from_the_nearest_Cu_site_A": 0.02, "Bader_charge_e": -0.41}, "over_the_lowest_form_eV": {"r²SCAN": 0.0}}, {"form": "B", "Pd": {"height_A": -2.91, "neighbours_A": {"Cu": [2.5, 2.54, 2.54, 2.56, 2.57, 2.57, 2.57, 2.58, 2.59, 2.59, 2.6, 2.61]}, "next_atom_beyond_those_A": 3.55, "Voronoi_volume_A3": 12.0, "from_the_nearest_Cu_site_A": 0.02, "Bader_charge_e": -0.41}, "over_the_lowest_form_eV": {"r²SCAN": 0.07}}], "lowest_form_over_the_lowest_state_of_Pd_here_eV": {"r²SCAN": 0.0, "PBEsol": 0.0, "RPBE": 0.0}}, {"defect": "Pd in place of Cu, with one Cu vacancy", "searched": {"PET-MAD": {"starts": 96, "forms": 64, "paths": 80}, "r²SCAN": {"forms": 20, "paths": 11, "further_tops_looked_at": 2}}, "forms": [{"form": "A", "Pd": {"height_A": -2.81, "neighbours_A": {"Cu": [2.56, 2.56, 2.56, 2.57, 2.57, 2.58, 2.58, 2.58, 2.59, 2.61, 2.61, 2.62]}, "next_atom_beyond_those_A": 3.44, "Voronoi_volume_A3": 12.2, "from_the_nearest_Cu_site_A": 0.06, "Bader_charge_e": -0.41}, "emptiest_Cu_site_before_it_was_emptied": {"height_A": -0.81, "neighbours_A": {"N": [2.17, 2.18]}, "next_atom_beyond_those_A": 2.51, "Voronoi_volume_A3": 10.9}, "nearest_atom_to_that_site_now_A": 2.19, "Pd_to_that_A": 4.32, "over_the_lowest_form_eV": {"r²SCAN": 0.0}}, {"form": "B", "Pd": {"height_A": -2.82, "neighbours_A": {"Cu": [2.56, 2.56, 2.57, 2.57, 2.57, 2.57, 2.58, 2.58, 2.58, 2.61, 2.61, 2.61]}, "next_atom_beyond_those_A": 3.45, "Voronoi_volume_A3": 12.2, "from_the_nearest_Cu_site_A": 0.05, "Bader_charge_e": -0.41}, "emptiest_Cu_site_before_it_was_emptied": {"height_A": -0.81, "neighbours_A": {"N": [2.17, 2.18]}, "next_atom_beyond_those_A": 2.51, "Voronoi_volume_A3": 10.9}, "nearest_atom_to_that_site_now_A": 2.19, "Pd_to_that_A": 4.36, "over_the_lowest_form_eV": {"r²SCAN": 0.01}}, {"form": "C", "Pd": {"height_A": -2.88, "neighbours_A": {"Cu": [2.49, 2.53, 2.55, 2.57, 2.57, 2.58, 2.58, 2.58, 2.59, 2.61, 2.61, 2.62]}, "next_atom_beyond_those_A": 3.54, "Voronoi_volume_A3": 12.0, "from_the_nearest_Cu_site_A": 0.03, "Bader_charge_e": -0.41}, "emptiest_Cu_site_before_it_was_emptied": {"height_A": -0.81, "neighbours_A": {"N": [2.17, 2.18]}, "next_atom_beyond_those_A": 2.51, "Voronoi_volume_A3": 10.9}, "nearest_atom_to_that_site_now_A": 2.19, "Pd_to_that_A": 4.36, "over_the_lowest_form_eV": {"r²SCAN": 0.08}}, {"form": "D", "Pd": {"height_A": -0.87, "neighbours_A": {"N": [2.19, 2.35], "Cu": [2.5, 2.5, 2.55, 2.57, 2.58, 2.58, 2.63, 2.64]}, "next_atom_beyond_those_A": 2.86, "Voronoi_volume_A3": 12.3, "from_the_nearest_Cu_site_A": 0.13, "Bader_charge_e": -0.06}, "emptiest_Cu_site_before_it_was_emptied": {"height_A": -0.81, "neighbours_A": {"N": [2.17, 2.18]}, "next_atom_beyond_those_A": 2.51, "Voronoi_volume_A3": 10.9}, "nearest_atom_to_that_site_now_A": 2.2, "Pd_to_that_A": 2.43, "over_the_lowest_form_eV": {"r²SCAN": 0.43}}, {"form": "E", "Pd": {"height_A": -0.88, "neighbours_A": {"N": [2.23, 2.33], "Cu": [2.5, 2.51, 2.51, 2.54, 2.59, 2.61, 2.62, 2.64], "Ti": [2.84]}, "next_atom_beyond_those_A": 3.06, "Voronoi_volume_A3": 12.3, "from_the_nearest_Cu_site_A": 0.11, "Bader_charge_e": -0.06}, "emptiest_Cu_site_before_it_was_emptied": {"height_A": -0.81, "neighbours_A": {"N": [2.17, 2.18]}, "next_atom_beyond_those_A": 2.51, "Voronoi_volume_A3": 10.9}, "nearest_atom_to_that_site_now_A": 2.2, "Pd_to_that_A": 2.44, "over_the_lowest_form_eV": {"r²SCAN": 0.46}}], "lowest_form_over_the_lowest_state_of_Pd_here_eV": {"r²SCAN": 0.25, "PBEsol": 0.42, "RPBE": 0.15}, "main_hops": [{"hop": 1, "between_forms": ["one that isn't listed", "one that isn't listed"], "atoms_that_move_A": [["Pd", 2.41]], "Pd_at_the_top": {"height_A": -1.03, "neighbours_A": {"N": [2.02], "Cu": [2.39, 2.39, 2.47, 2.59, 2.6]}, "next_atom_beyond_those_A": 3.09, "Voronoi_volume_A3": 14.2, "Bader_charge_e": -0.06}, "top_over_the_lowest_form_eV": {"r²SCAN": 1.0}}, {"hop": 2, "between_forms": ["D", "E"], "atoms_that_move_A": [["Pd", 2.35]], "Pd_at_the_top": {"height_A": -1.01, "neighbours_A": {"N": [2.02], "Cu": [2.36, 2.41, 2.46, 2.69, 2.69]}, "next_atom_beyond_those_A": 3.1, "Voronoi_volume_A3": 14.4, "Bader_charge_e": -0.04}, "top_over_its_two_ends_eV": {"r²SCAN": [0.67, 0.64]}, "top_over_the_lowest_form_eV": {"r²SCAN": 1.1}}], "lowest_route_along_[-101]": {"hops_in_a_repeat": 13, "repeat_A": {"[-101]": 5.06, "[1-21]": 0.0}, "highest_hop": 2, "migration_barrier_eV": {"r²SCAN": 1.1, "PBEsol": 1.28, "RPBE": 0.77}}, "lowest_route_along_[1-21]": {"hops_in_a_repeat": 13, "repeat_A": {"[-101]": 2.53, "[1-21]": 4.38}, "highest_hop": 2, "migration_barrier_eV": {"r²SCAN": 1.1, "PBEsol": 1.28, "RPBE": 0.77}}}, {"defect": "Pd as an interstitial, or on a site beside an interstitial Cu atom", "not_calculated": "The learned potential put this defect's forms, and any routes that it found, over 1 eV above another's."}], "result": {"in the perfect crystal": {"carried_in_r²SCAN_by": "Pd in place of Cu, with one Cu vacancy", "activation_energy_eV": {"r²SCAN": 2.07, "PBEsol": 2.21, "RPBE": 1.82}}, "along [-101]": {"carried_in_r²SCAN_by": "Pd in place of Cu, with one Cu vacancy", "activation_energy_eV": {"r²SCAN": 1.35, "PBEsol": 1.71, "RPBE": 0.91}}, "along [1-21]": {"carried_in_r²SCAN_by": "Pd in place of Cu, with one Cu vacancy", "activation_energy_eV": {"r²SCAN": 1.35, "PBEsol": 1.71, "RPBE": 0.91}}, "segregation_energy_eV_negative_if_bound": {"r²SCAN": 0.01, "PBEsol": -0.02, "RPBE": -0.03}, "easiest_top_over_the_lowest_state_in_the_perfect_crystal_eV": {"r²SCAN": 1.36, "PBEsol": 1.69, "RPBE": 0.88}, "easiest_direction_less_the_perfect_crystal_eV": {"r²SCAN": -0.72, "PBEsol": -0.5, "RPBE": -0.91}, "agreement": "The methods agree on the sign. In r²SCAN, PBEsol and RPBE the activation energy is lower along the interface. They span 0.41 eV, or 45% of the largest.", "with_the_segregation_energy_counted": {"about": "That difference plus the segregation energy is the change in the activation energy of the flux of Pd, while it's dilute and in equilibrium with the perfect crystal. A strongly bound one soon fills its sites, and then gains less.", "easiest_direction_less_the_perfect_crystal_eV": {"r²SCAN": -0.71, "PBEsol": -0.52, "RPBE": -0.94}, "agreement": "The methods agree on the sign. In r²SCAN, PBEsol and RPBE that flux has a lower activation energy along the interface. They span 0.42 eV, or 45% of the largest."}, "log10_rates": {"about": "The common logarithm of (kT/h) exp(−E/kT), per second, with that activation energy as E. The prefactor is assumed, and entropies and correlation are left out, so it may be off by a few powers of ten.", "at_100_C": {"easiest direction": {"r²SCAN": -5.3, "PBEsol": -10.2, "RPBE": 0.6, "spread": 10.8}, "perfect crystal": {"r²SCAN": -15.1, "PBEsol": -17.0, "RPBE": -11.7, "spread": 5.3}}, "at_400_C": {"easiest direction": {"r²SCAN": 3.0, "PBEsol": 0.3, "RPBE": 6.3, "spread": 6.0}, "perfect crystal": {"r²SCAN": -2.4, "PBEsol": -3.4, "RPBE": -0.5, "spread": 2.9}}}}, "structures": {"of": "Pd in place of Cu, with one Cu vacancy, at the interface, relaxed in r²SCAN", "cell_A": [[7.5849, 4.3791, 0.0], [-7.5849, 4.3791, 0.0], [0.0, 0.0, 22.9093]], "interface_at_z_A": 11.45, "symbols": "Ti Ti Ti N N N Ti Ti Ti N N N Ti Ti Ti N N N Cu Cu Cu Cu Cu Cu Cu Cu Cu Cu Cu Cu N N N Ti Ti Ti N N N Ti Ti Ti N N N N N N Ti Ti Ti N N N Ti Ti Ti N N N N N N Ti Ti Ti N N N Ti Ti Ti N N N Cu Cu Cu Cu Cu Cu Cu Cu Cu Cu Cu Cu Cu Cu Cu Cu Cu Cu Cu Cu Cu Cu Cu Cu Cu Cu Cu Cu Cu Cu Cu Cu Cu Cu Cu Cu Cu Cu Cu Cu Cu Cu Cu Cu Cu Cu Cu Cu Cu Cu Cu Cu Cu Cu Cu Cu Cu Cu Cu Cu Cu Cu Cu Cu Cu Cu Cu Cu Cu Cu Pd", "lowest_form_A": [[1.69, 2.92, 18.44], [1.68, 0.01, 18.44], [4.21, 1.46, 18.44], [-0.0, 2.92, 19.38], [5.05, 0.01, 19.52], [2.52, 1.47, 19.52], [-0.84, 7.3, 18.44], [-0.85, 4.39, 18.44], [1.68, 5.84, 18.44], [-2.53, 7.3, 19.38], [2.52, 4.38, 19.52], [-0.0, 5.84, 19.52], [4.22, 7.3, 18.44], [4.21, 4.39, 18.44], [6.73, 5.84, 18.44], [2.52, 7.3, 19.38], [7.58, 4.38, 19.52], [5.05, 5.84, 19.52], [-0.0, 2.92, 21.28], [1.27, 0.71, 21.13], [3.8, 0.76, 21.13], [2.5, 2.93, 21.13], [-2.53, 7.3, 21.28], [-1.26, 5.09, 21.13], [1.27, 5.14, 21.13], [-0.03, 7.31, 21.13], [2.52, 7.3, 21.28], [3.8, 5.09, 21.13], [6.33, 5.14, 21.13], [5.03, 7.31, 21.13], [-0.0, 2.92, 12.4], [5.05, -0.0, 12.25], [2.53, 1.46, 12.29], [3.37, 0.01, 13.36], [0.85, 1.47, 13.36], [3.38, 2.92, 13.36], [1.68, 0.0, 14.66], [4.22, 1.46, 14.66], [1.69, 2.92, 14.67], [2.53, 1.47, 15.9], [0.0, 2.93, 15.9], [5.05, 0.01, 15.89], [0.84, 1.46, 17.12], [3.37, 2.92, 17.12], [3.37, 0.0, 17.12], [-2.53, 7.3, 12.39], [2.54, 4.38, 12.26], [-0.01, 5.81, 12.26], [0.85, 4.38, 13.34], [-1.67, 5.84, 13.32], [0.82, 7.3, 13.23], [-0.85, 4.38, 14.66], [1.68, 5.85, 14.65], [-0.83, 7.3, 14.64], [0.0, 5.84, 15.88], [-2.54, 7.3, 15.89], [2.52, 4.38, 15.89], [-1.69, 5.84, 17.11], [0.84, 7.3, 17.11], [0.84, 4.39, 17.12], [2.53, 7.3, 12.38], [7.58, 4.42, 12.25], [5.05, 5.85, 12.27], [5.91, 4.39, 13.32], [3.37, 5.84, 13.35], [5.89, 7.3, 13.34], [4.22, 4.39, 14.66], [6.74, 5.84, 14.67], [4.21, 7.3, 14.66], [5.05, 5.84, 15.89], [2.52, 7.3, 15.88], [7.59, 4.38, 15.88], [3.37, 5.84, 17.12], [5.89, 7.3, 17.12], [5.9, 4.38, 17.11], [1.26, 2.18, 0.32], [2.53, 0.02, 0.32], [5.05, 0.01, 0.27], [3.77, 2.19, 0.32], [2.52, 1.46, 2.38], [1.26, 3.66, 2.37], [-1.28, 3.66, 2.37], [-0.01, 1.46, 2.37], [1.25, 0.74, 4.44], [-0.01, 2.93, 4.43], [2.52, 2.93, 4.43], [3.78, 0.74, 4.43], [2.52, -0.01, 6.48], [1.24, 2.21, 6.49], [3.79, 2.2, 6.49], [5.04, 0.01, 6.5], [1.25, 3.71, 8.57], [-0.06, 1.44, 8.57], [-1.28, 3.67, 8.57], [2.52, 2.96, 10.73], [3.8, 0.71, 10.72], [1.17, 0.66, 10.72], [0.0, 2.92, 10.51], [-1.27, 6.56, 0.32], [-0.0, 4.4, 0.32], [2.52, 4.38, 0.27], [1.24, 6.57, 0.32], [-0.01, 5.84, 2.39], [-1.27, 8.04, 2.37], [-3.8, 8.04, 2.37], [-2.54, 5.84, 2.37], [-1.28, 5.12, 4.44], [-2.54, 7.31, 4.43], [-0.01, 7.31, 4.44], [1.25, 5.11, 4.44], [-0.02, 4.39, 6.5], [-1.27, 6.58, 6.5], [1.25, 6.57, 6.5], [2.52, 4.38, 6.5], [-1.27, 8.03, 8.55], [-0.02, 5.86, 8.6], [-2.5, 5.83, 8.57], [-3.79, 8.07, 8.57], [1.2, 5.19, 10.68], [-1.24, 5.18, 10.66], [-2.53, 7.31, 10.5], [3.79, 6.56, 0.32], [5.05, 4.4, 0.32], [7.58, 4.38, 0.27], [6.3, 6.57, 0.32], [5.05, 5.84, 2.39], [3.79, 8.03, 2.37], [1.25, 8.04, 2.37], [2.52, 5.84, 2.37], [3.78, 5.11, 4.43], [2.52, 7.3, 4.43], [5.04, 7.31, 4.44], [6.31, 5.12, 4.44], [5.05, 4.4, 6.5], [3.79, 6.56, 6.5], [6.3, 6.58, 6.51], [7.58, 4.39, 6.5], [3.81, 8.0, 8.57], [5.05, 5.84, 8.61], [2.5, 5.84, 8.56], [1.21, 8.0, 8.56], [5.1, 7.3, 10.66], [6.31, 5.05, 10.66], [3.77, 5.15, 10.66], [2.5, 7.32, 10.49], [2.5, 1.46, 8.65]], "top_of_the_easiest_route_A": [[1.69, 2.92, 18.44], [1.68, 0.01, 18.44], [4.21, 1.46, 18.44], [-0.0, 2.92, 19.38], [5.05, 0.01, 19.52], [2.52, 1.47, 19.52], [-0.84, 7.3, 18.44], [-0.85, 4.39, 18.44], [1.68, 5.84, 18.44], [-2.53, 7.3, 19.38], [2.52, 4.38, 19.52], [-0.0, 5.84, 19.52], [4.22, 7.3, 18.44], [4.21, 4.39, 18.44], [6.73, 5.84, 18.44], [2.52, 7.3, 19.38], [7.58, 4.38, 19.52], [5.05, 5.84, 19.52], [-0.0, 2.92, 21.28], [1.27, 0.71, 21.13], [3.8, 0.76, 21.13], [2.5, 2.93, 21.13], [-2.53, 7.3, 21.28], [-1.26, 5.09, 21.13], [1.27, 5.14, 21.13], [-0.03, 7.31, 21.13], [2.52, 7.3, 21.28], [3.8, 5.09, 21.13], [6.33, 5.14, 21.13], [5.03, 7.31, 21.13], [-0.03, 2.95, 12.39], [5.04, 0.0, 12.29], [2.52, 1.47, 12.39], [3.35, 0.02, 13.34], [0.82, 1.46, 13.28], [3.34, 2.95, 13.31], [1.66, 0.02, 14.67], [4.2, 1.48, 14.68], [1.67, 2.94, 14.67], [2.51, 1.47, 15.89], [-0.02, 2.93, 15.89], [5.04, 0.01, 15.9], [0.83, 1.47, 17.12], [3.36, 2.93, 17.12], [3.36, 0.01, 17.12], [-2.56, 7.32, 12.38], [2.5, 4.42, 12.29], [-0.02, 5.87, 12.29], [0.83, 4.41, 13.32], [-1.71, 5.85, 13.32], [0.81, 7.32, 13.34], [-0.86, 4.4, 14.67], [1.66, 5.85, 14.67], [-0.87, 7.31, 14.67], [-0.02, 5.85, 15.9], [-2.55, 7.31, 15.9], [2.51, 4.39, 15.89], [-1.7, 5.85, 17.12], [0.83, 7.31, 17.12], [0.83, 4.39, 17.12], [2.49, 7.32, 12.39], [7.54, 4.36, 12.29], [5.04, 5.86, 12.3], [5.88, 4.4, 13.34], [3.34, 5.87, 13.34], [5.87, 7.32, 13.37], [4.19, 4.4, 14.67], [6.72, 5.85, 14.67], [4.2, 7.31, 14.68], [5.04, 5.85, 15.9], [2.52, 7.31, 15.9], [7.56, 4.4, 15.89], [3.36, 5.85, 17.12], [5.89, 7.31, 17.12], [5.89, 4.39, 17.12], [1.3, 2.16, 0.3], [2.56, -0.01, 0.31], [5.08, -0.02, 0.26], [3.81, 2.17, 0.31], [2.59, 1.42, 2.36], [1.32, 3.61, 2.35], [-1.21, 3.61, 2.36], [0.06, 1.42, 2.36], [1.35, 0.67, 4.39], [0.08, 2.86, 4.42], [2.62, 2.86, 4.4], [3.89, 0.67, 4.38], [2.66, -0.14, 6.37], [1.38, 2.11, 6.43], [3.97, 2.14, 6.38], [5.17, -0.08, 6.46], [1.41, 3.51, 8.53], [2.79, 1.3, 8.25], [0.18, 1.38, 8.55], [-1.16, 3.58, 8.54], [4.18, 0.5, 10.54], [-0.04, 2.93, 10.5], [-1.23, 6.54, 0.3], [0.03, 4.37, 0.31], [2.55, 4.36, 0.26], [1.28, 6.55, 0.31], [0.06, 5.8, 2.37], [-1.19, 8.0, 2.35], [-3.73, 7.99, 2.35], [-2.46, 5.8, 2.34], [-1.17, 5.05, 4.42], [-2.41, 7.25, 4.38], [0.11, 7.24, 4.42], [1.36, 5.04, 4.42], [0.12, 4.31, 6.49], [-1.11, 6.5, 6.48], [1.4, 6.48, 6.49], [2.65, 4.29, 6.48], [-1.08, 7.93, 8.56], [0.21, 5.75, 8.59], [-2.34, 5.76, 8.5], [-3.69, 7.91, 8.56], [0.23, 7.24, 10.65], [1.51, 4.87, 10.6], [-1.02, 5.13, 10.64], [-2.43, 7.21, 10.5], [3.82, 6.54, 0.3], [5.09, 4.37, 0.31], [7.61, 4.36, 0.26], [6.33, 6.55, 0.31], [5.12, 5.8, 2.37], [3.86, 7.98, 2.34], [1.33, 7.99, 2.35], [2.59, 5.78, 2.35], [3.89, 5.03, 4.42], [2.63, 7.21, 4.38], [5.15, 7.24, 4.42], [6.42, 5.05, 4.43], [5.19, 4.3, 6.5], [3.93, 6.46, 6.48], [6.44, 6.49, 6.5], [7.72, 4.3, 6.48], [3.95, 7.89, 8.5], [5.23, 5.69, 8.62], [2.7, 5.72, 8.57], [1.42, 7.97, 8.54], [5.18, 7.08, 10.64], [6.63, 4.98, 10.62], [3.94, 4.96, 10.7], [2.66, 7.24, 10.5], [2.05, 1.73, 10.44]]}, "run_times": ["search for forms and paths on the learned potential PET-MAD, 11 runs (107 to 147 atoms): 2 to 4,101 s each on 8 vCPUs (AMD EPYC, Intel Xeon).", "search for forms and paths on the learned potential PET-MAD, 2 runs (146 to 148 atoms): 792 to 5,411 s each on 16 vCPUs (Intel Xeon).", "force constants on the learned potential PET-MAD, from which DFT's optimiser starts, 10 runs (146 to 147 atoms): 41 to 213 s each on 8 vCPUs (AMD EPYC, Intel Xeon).", "r²SCAN relaxations of forms, paths and saddles in the DFT code, 11 runs (146 to 147 atoms): 14 to 112 s each on one H100.", "r²SCAN single point, with a search for lower electronic states, in the DFT code, 16 runs (107 to 147 atoms): 36 to 54 s each on one H100.", "PBEsol stresses of the perfect crystal, for its lattice, in the DFT code (1 atoms): 4 s on 16 vCPUs (AMD EPYC).", "PBEsol single point, with a search for lower electronic states, in the DFT code, 10 runs (107 to 147 atoms): 23 to 33 s each on one H100.", "RPBE stresses of the perfect crystal, for its lattice, in the DFT code (1 atoms): 5 s on 16 vCPUs (AMD EPYC).", "RPBE single point, with a search for lower electronic states, in the DFT code, 10 runs (107 to 147 atoms): 24 to 43 s each on one H100.", "r²SCAN relaxations of forms, paths and saddles in the DFT code, 8 runs (107 to 108 atoms): 145 to 521 s each on 8 vCPUs (AMD EPYC, AMD EPYC 9755, Intel Xeon)."]}